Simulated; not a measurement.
{"material": "amorphous As₃₁Si₁₄Ge₈Se₄₇", "family": "chalcogenide glasses", "design": {"Ge": 8, "As": 31, "Sb": 0, "Si": 14, "Ga": 0, "chalcogens": {"Se": 100}}, "nominal_atomic_percent": {"As": 31, "Si": 14, "Ge": 8, "Se": 47.0}, "method": "One small cell of this glass, which a learned potential quenched from the melt. r²SCAN-D3 in the DFT code relaxed the atoms without spin, in a cell whose volume the potential had set, and HSE06 was run on the result. A gap lies between a cell's highest filled and lowest empty levels at Γ. The gap without tail states leaves about four orbitals per hundred atoms out of each band. The formation energy is from the elements' crystals, with no correction. The quench is many orders of magnitude faster than any real melt's, and the glass has no hydrogen or pores, so a deposited film may be denser or lighter. This composition may crystallise or unmix when it is really melted. In tests r²SCAN-D3 lowered the potential's resting cells by 20 to 75 meV/atom, so the potential's structures are approximate.", "check_against_measurements": "None of these values has been checked against measurements.", "atoms_in_the_cell": {"As": 26, "Ge": 6, "Se": 38, "Si": 11}, "shows_crystalline_order": false, "formation_energy_ev_per_atom": -0.164, "r2scan_gap_ev": 0.917, "r2scan_gap_without_tail_states_ev": 1.943, "hse06_gap_ev": 1.314, "hse06_gap_without_tail_states_ev": 2.422, "relaxation": {"converged": true, "steps": 9, "energy_change_ev": -1.241, "largest_force_left_ev_per_angstrom": 0.054}, "structure_from_the_learned_potential": {"cubic_cell_side_angstrom": 13.498, "positions_angstrom": {"As": [[5.145, 9.969, 12.32], [11.995, 6.387, 3.847], [2.346, 9.514, 8.956], [8.8, 1.852, 13.209], [8.705, 3.902, 1.152], [7.34, 3.123, 3.095], [6.41, 6.139, 4.52], [12.123, 7.712, 1.759], [12.422, 1.139, 6.032], [9.588, 6.388, 3.358], [5.223, 7.81, 5.89], [0.104, 12.311, 10.47], [11.608, 8.646, 5.198], [8.637, 6.205, 5.628], [2.559, 11.442, 7.403], [10.214, 10.709, 2.679], [4.025, 5.115, 1.833], [1.428, 10.546, 5.359], [7.578, 7.335, 13.421], [9.182, 8.442, 4.659], [5.293, 4.326, 5.803], [10.864, 12.017, 0.68], [5.194, 2.839, 1.885], [12.429, 9.751, 3.124], [10.181, 0.805, 1.465], [4.622, 6.05, 7.509]], "Ge": [[2.202, 11.145, 10.8], [9.989, 9.595, 11.695], [1.692, 5.774, 9.524], [8.087, 0.772, 2.867], [12.415, 1.839, 0.321], [11.0, 5.073, 12.802]], "Se": [[5.113, 11.739, 4.839], [0.947, 2.44, 5.836], [13.485, 5.568, 7.741], [10.304, 10.687, 9.609], [7.074, 4.973, 13.29], [0.604, 12.663, 8.122], [10.802, 2.609, 12.008], [7.17, 13.009, 11.156], [5.933, 13.376, 7.924], [1.516, 8.14, 5.696], [12.281, 9.239, 12.228], [12.553, 2.211, 9.125], [3.524, 13.121, 10.777], [6.659, 6.355, 8.766], [5.429, 10.008, 9.857], [4.149, 1.77, 3.778], [13.271, 5.288, 11.672], [11.133, 11.131, 6.271], [12.309, 0.188, 3.759], [9.769, 4.701, 8.99], [2.423, 3.933, 0.413], [0.939, 7.298, 1.183], [3.761, 8.797, 2.725], [13.477, 8.978, 8.613], [2.808, 5.258, 3.935], [8.575, 13.289, 4.961], [12.306, 4.167, 1.422], [2.452, 3.463, 9.157], [9.539, 0.734, 8.658], [6.711, 2.954, 10.236], [2.781, 12.25, 2.234], [8.866, 11.08, 13.184], [2.741, 9.881, 12.677], [7.274, 3.171, 6.626], [5.312, 7.615, 12.642], [6.445, 13.048, 1.59], [8.792, 7.579, 11.322], [10.864, 2.981, 5.87]], "Si": [[3.318, 7.444, 4.506], [5.43, 12.297, 9.872], [10.585, 12.289, 4.424], [4.698, 13.152, 3.074], [0.56, 5.23, 0.302], [7.565, 4.276, 8.593], [0.582, 3.405, 7.889], [7.382, 0.936, 9.379], [12.46, 10.259, 10.186], [10.542, 2.74, 8.117], [3.297, 10.74, 3.865]]}}, "structure_relaxed_by_dft": {"cubic_cell_side_angstrom": 13.498, "positions_angstrom": {"As": [[4.961, 9.973, 12.296], [11.658, 6.325, 3.909], [2.39, 9.59, 8.718], [8.638, 1.952, 13.05], [8.671, 3.998, 1.017], [7.404, 3.281, 3.017], [6.244, 6.261, 4.666], [11.866, 7.599, 1.822], [12.375, 1.198, 5.96], [9.258, 6.348, 3.367], [4.972, 7.834, 6.101], [0.079, 12.304, 10.408], [11.259, 8.521, 5.199], [8.477, 6.338, 5.689], [2.556, 11.562, 7.273], [10.105, 10.839, 2.746], [4.048, 5.111, 2.11], [1.382, 10.71, 5.209], [7.449, 7.38, 0.034], [8.826, 8.494, 4.535], [5.242, 4.306, 5.921], [10.613, 11.966, 0.621], [5.204, 2.843, 2.003], [12.229, 9.667, 3.203], [10.008, 0.828, 1.267], [4.585, 5.954, 7.682]], "Ge": [[2.187, 11.106, 10.656], [9.941, 9.507, 11.667], [2.433, 5.484, 9.328], [8.123, 0.925, 2.886], [12.302, 1.831, 0.337], [11.127, 4.97, 12.813]], "Se": [[5.232, 11.598, 4.767], [1.067, 2.164, 5.694], [0.807, 5.531, 7.43], [10.233, 10.358, 9.48], [6.886, 5.04, 13.295], [0.798, 12.97, 8.209], [10.728, 2.553, 11.934], [7.34, 13.048, 11.08], [5.942, 13.432, 7.935], [1.195, 8.325, 5.507], [12.247, 9.343, 12.227], [12.718, 2.46, 9.031], [3.664, 12.963, 10.969], [6.626, 6.399, 8.876], [5.506, 10.003, 9.866], [4.514, 1.636, 3.98], [13.434, 4.929, 11.818], [11.227, 11.403, 6.283], [12.224, 0.403, 3.692], [9.825, 4.804, 9.037], [2.526, 4.008, 0.557], [0.733, 7.205, 1.384], [3.758, 8.703, 2.791], [0.046, 8.92, 8.652], [2.711, 5.278, 4.148], [8.619, 13.48, 4.958], [12.253, 4.06, 1.579], [2.778, 3.036, 8.98], [9.629, 0.904, 8.641], [6.746, 2.957, 10.281], [3.037, 12.204, 2.072], [8.698, 10.771, 13.227], [2.577, 9.614, 12.467], [7.28, 3.291, 6.707], [5.186, 7.627, 12.694], [6.592, 13.125, 1.552], [8.79, 7.446, 11.503], [10.94, 3.212, 5.854]], "Si": [[3.137, 7.501, 4.632], [5.552, 12.293, 9.888], [10.616, 12.396, 4.454], [4.89, 13.077, 3.071], [0.552, 5.136, 0.476], [7.597, 4.35, 8.696], [0.947, 3.299, 7.687], [7.443, 0.997, 9.325], [12.443, 10.253, 10.1], [10.674, 2.906, 8.076], [3.341, 10.716, 3.798]]}}, "run_times": ["a learned potential's quench at 0.5 K/ps in LAMMPS, 4 melts to a run, 4 runs (400 atoms): 4,941 to 7,589 s each on 4 vCPUs (AMD EPYC, Intel Xeon).", "a learned potential's quench of 6 small cells in LAMMPS (78 atoms): 225 s on 4 vCPUs (AMD EPYC).", "r²SCAN-D3 relaxation, 6 runs (77 to 81 atoms): 93 to 1,005 s each on 16 vCPUs (Intel Xeon).", "r²SCAN-D3 single point, 6 runs (77 to 81 atoms): 15 to 28 s each on 16 vCPUs (Intel Xeon).", "HSE06 single point, 6 runs (77 to 81 atoms): 39 to 87 s each on 16 vCPUs (Intel Xeon)."]}